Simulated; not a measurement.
{"film": "amorphous Ga–Zn oxide (Ga:Zn = 1:1)", "defect": "one added O", "series": "Added O atoms in amorphous Ga–Zn oxide (Ga:Zn = 1:1), from site to site", "method": "Plane-wave PAW DFT in our DFT code, at the one k-point (¼, ¼, ¼) and at the film's own fixed lattice. r²SCAN found the structures, with the middle of a smooth cutoff at 330 eV in the searches and then at 540 eV. HSE06, DD-PBE0 and HISS are single points at those structures, at 510 eV. DD-PBE0 has 1/ε∞ = 0.306 of exact exchange, by the film's calculated ε∞, and HISS is a double range-separated hybrid. An even number of electrons was relaxed without spin, and then tested for a lower magnetic state in r²SCAN, but in the hybrids only at a peroxide's saddles with a narrow gap. \"HSE06, relaxed\" is no single point, but has each structure converged again in HSE06. At each charge DFT relaxed starting structures about the site. Where a first round of those gave a form of the wanted sort, with an even number of electrons, a learned potential proposed more. The lowest form of that sort was taken, which needn't be the lowest in the cell. Where hops were searched, it then settled, step by step, into any lower minimum that it reaches with its charge kept, either over less than 0.2 eV or, if that minimum is no hop away, by a way no higher than its lowest hop. The film wasn't annealed about it. At −2 the added O is an oxide ion like the rest, and is taken to be the one that is left over when all O are matched to the perfect film's sites by the least movement. At 0 two O are bonded, as a peroxide. The first starts lay within about 3.5 Å of the chosen O, and were followed wherever they relaxed to. The charge −1, which has one hole within 4.2 Å of the added O, was searched from their forms. A single hole counts as trapped if two atoms have at least 0.45 of its spin in r²SCAN, by Hirshfeld's moments. r²SCAN tends to spread a hole, and to distort the film too little about it. It may find none where a hybrid would, and the hybrids' single points may bind one too weakly. That, or a missed form, would make the correlation energy U too low. So a hole was also relaxed in HSE06 directly, with the metals pushed back from one O near the defect, and the spin set there. It began from r²SCAN's lowest minimum, or from the form with no hole, and r²SCAN's starts may include its result. In \"HSE06, relaxed\", levels and comparisons between sites take the lower of the two forms, unless that hole went over 4.2 Å away. Where it's over 0.1 eV the lower, those comparisons leave out the other methods' values that involve this charge, as a film's means always do. They leave out those values in every method where HSE06's hole didn't stay at the defect, and r²SCAN's lies over 0.2 eV above one that spread or went elsewhere. A hop moves the defect by over 1.5 Å, or changes which anions are bonded to each other. It keeps its charge all the way, and in r²SCAN has a barrier back of at least 0.15 eV. Ways on which the charge leaves for a band weren't aimed at, and don't count. An oxide ion often moves by pushing on the next, so any O within 3 Å of it may make that move. But where the spare's own place moves no more than 1.5 Å, it's called a rearrangement, and isn't ranked among the ion's hops. A peroxide's paths were searched without spin, so a lower one on which its two holes part would be missed. A hop's barrier is r²SCAN's highest saddle over the start, with no zero-point energy or correction for images. Where it has several, those within 0.1 eV of that one were tested too, and some lower ones, as where its prefactor is large. So was every saddle at which a peroxide's bond is over 1.6 Å long, or shared with a third O, as the hybrids raise those. Its rate adds the waiting time over any of them that lengthens the wait by a quarter or more in some method. An untested one may still be the slowest. A rate is along that one way, and counts no time in any minimum but the start. A hop's end may fall further. A single hop may be undone, so these aren't the activation energies of diffusion. Climbing-image nudged elastic bands (NEBs) ran towards the likeliest neighbouring minima. A saddle was sought at each hump, and any that converged was relaxed down both sides, until saddles, or NEBs with no hump, joined the two ends, or a few rounds had run. The lowest hops found are given, with each sort of end in turn. Rates are from harmonic transition-state theory with quantum modes and no thermal expansion, times Skodje and Truhlar's tunnelling factor for a parabolic barrier. A prefactor is one saddle's rate divided by exp(−barrier/kT), so it includes the zero-point energy, which the barrier leaves out. Every method's rate has r²SCAN's prefactor, in which any other mode within 15 cm⁻¹ of zero counts as 15. The modes are the whole cell's, at the lower cutoff. Structures and charges are r²SCAN's. A way that was still unjoined after a few rounds of NEBs was dropped, unless those put it under every joined hop, in which case more were run. In, Ga and Zn count as bonded to O, F or N within 2.65, 2.35 and 2.5 Å, and to Cl within 0.35 more. Two anions are bonded within 2.1 Å, or 2.3 with Cl. A metal's count of O leaves out an added O₂. Its bond to O is broken or made if it passes that length by 0.15 Å on both sides.", "film's_making": "The film is modelled by 8 cubic, periodic and stoichiometric cells of 162 atoms, with no surface and no hydrogen of their own. A learned potential cooled each from a melt, at 10 K/ps from 1,900 to 700 K, at no pressure. r²SCAN relaxed the cells to zero pressure, though a cube keeps a shear stress of about 1 GPa, and aged them: it put a vacancy (neutral, and +2) or a proton at each O, or a hydride beside each metal atom, relaxed, undid that and relaxed again, and kept any form that was over 0.04 eV lower with no O–O or metal–metal bond. A wider search can still find lower ones. A sputtered or ALD film isn't made so, and its structure may differ.", "known_errors": "At 14 sites of seven such defects in two compositions, r²SCAN's search was repeated with about twice the starts and paths. Two, of F and Cl in an O's place, found lower starts and hadn't ended. Of the others' 14 lowest barriers, eight stayed within 0.05 eV, and six fell, by 3 to 23%, so a lower hop is often missed. Converged again in cells four times as large, in r²SCAN at the lower cutoff, 13 barriers moved by 0.06 eV (root mean square; 4% of their mean), and one of them by about 20%. Another, which moves 26 atoms, didn't converge there. At the same structures, 94 r²SCAN barriers, none of them O₂'s, differed in VASP by 0.05 eV (root mean square; 4% of their mean), and the oxide ion's by 9%. Against the RPA at the same structures, 131 barriers of F, Cl, N₂ and the oxide ion differed by 8% in r²SCAN, 4% in HSE06, 5% in DD-PBE0 and 14% in HISS (root mean squares, over their mean of 1.3 eV). But 31 of a peroxide were on average 5% under the RPA's in r²SCAN, and 28% over it in HSE06, 33% in DD-PBE0 and 55% in HISS. These defects' prefactors weren't tested, and nor was the harmonic approximation.", "lab_check": "We know of no measured barrier or rate that is surely this defect's, so these values are unchecked.", "cell": {"atoms": "Ga36 Zn36 O90", "side_Å": 12.64, "film's_density_g/cm³": 5.17}, "site": "cell 4, site 72, an O that was chosen at random, apart from its cell's others, though its defect then led to a lower form of the cell", "charges": [{"charge": "−2", "start": {"it_is": "an oxide ion", "its_anions": [{"atom": "O", "its_metals_(and_how_many_O_each_has)": "Zn at 1.90 Å (4 O), Ga at 1.94 Å (5 O), Zn at 1.99 Å (4 O), Zn at 2.18 Å (6 O)", "Bader_charge_e": -1.33}]}, "other_charges'_lowest_forms,_with_electrons_at_the_conduction_edge": {"0": {"away_Å": 1.6, "over_this_start,_with_that_move_but_no_barrier_eV": {"r²SCAN": 2.24, "HSE06": 2.8, "DD-PBE0": 3.92, "HISS": 3.78, "HSE06, relaxed": 2.82}}, "−1": {"away_Å": 0.1, "over_this_start,_with_that_move_but_no_barrier_eV": {"r²SCAN": 1.29, "HSE06": 1.81, "DD-PBE0": 2.39, "HISS": 2.36, "HSE06, relaxed": 1.81}}}, "search": "22 relaxations at neighbouring places, 24 NEBs and 22 saddles, some of which may be the same", "hops": [{"hop": "the spare oxide ion moves on", "the_spare's_place_moves,_whichever_O_takes_it,_by_Å": 2.05, "saddles_on_the_way": 4, "film's_change": {"furthest_move": "O by 2.05 Å", "move_over_0.5_Å": "11 O, 4 Zn and 1 Ga", "bonds_broken": "2 Ga–O and 12 Zn–O", "bonds_made": "3 Ga–O and 6 Zn–O"}, "saddle": {"its_unstable_mode_moves_most": "O", "moving_O's_metals": "Zn at 1.92 Å (3 O), Ga at 1.94 Å (5 O), Zn at 2.08 Å (4 O)", "atoms_within_3.5_Å_of_the_moving_O_xyz": "O 0.00 0.00 0.00; Zn 1.59 -0.70 0.83; Ga -1.25 -1.13 -0.95; Zn -0.72 1.90 -0.43; Ga 1.11 0.21 -2.15; O -0.62 -0.24 -2.47; Ga -1.83 0.01 1.81; O -2.14 -1.54 0.85; O -2.17 1.52 0.84; O 2.46 1.09 -1.16; O 0.57 2.87 0.64; O -0.46 -0.16 3.03; O 2.41 0.91 1.69; Ga 2.23 2.24 0.27; O -0.72 -2.88 -1.21; Zn 0.93 1.16 2.98; O 2.44 -2.30 0.48; O 1.89 -1.42 -2.45", "imaginary_wavenumber_cm⁻¹": 91}, "end": {"it_is": "an oxide ion", "its_anions": [{"atom": "O", "its_metals_(and_how_many_O_each_has)": "Ga at 1.85 Å (4 O), Ga at 1.90 Å (5 O), Zn at 2.07 Å (4 O), Zn at 2.13 Å (4 O)", "Bader_charge_e": -1.3}]}, "end_over_the_start_eV": {"r²SCAN": 0.46, "HSE06": 0.57, "DD-PBE0": 0.67, "HISS": 0.81, "HSE06, relaxed": 0.58}, "barrier_eV": {"r²SCAN": 0.65, "HSE06": 0.77, "DD-PBE0": 0.86, "HSE06, relaxed": 0.78}, "barrier's_range_across_methods": {"eV": 0.3, "percent_of_their_mean": 37}, "zero-point_change_eV": -0.08, "other_saddles_that_slow_it": [{"over_r²SCAN's_highest_eV": {"r²SCAN": 0.0, "HSE06": 0.0, "DD-PBE0": 0.03, "HISS": 0.12}, "imaginary_wavenumber_cm⁻¹": 116, "zero-point_change_eV": -0.12, "prefactor_THz": {"100 °C": 2500.0, "250 °C": 1500.0, "400 °C": 1200.0}}], "rates": {"100 °C": {"prefactor_THz": 1200.0, "log10_of_the_rate_per_second": {"r²SCAN": 6.1, "HSE06": 4.5, "DD-PBE0": 3.2, "HISS": 0.9, "HSE06, relaxed": 4.4}, "range_in_decades": 5.1}, "250 °C": {"prefactor_THz": 890.0, "log10_of_the_rate_per_second": {"r²SCAN": 8.5, "HSE06": 7.3, "DD-PBE0": 6.4, "HISS": 4.8, "HSE06, relaxed": 7.2}, "range_in_decades": 3.6}, "400 °C": {"prefactor_THz": 790.0, "log10_of_the_rate_per_second": {"r²SCAN": 9.8, "HSE06": 8.9, "DD-PBE0": 8.2, "HISS": 7.0, "HSE06, relaxed": 8.8}, "range_in_decades": 2.8}}, "notes": ["Its rates count the other saddle given too, while the barrier and the prefactor beside them are those of r²SCAN's highest alone. A height over it is from single points at both saddles, as the search left them, with spin tested only at a narrow gap. Relaxed HSE06 takes HSE06's.", "Much of the cell rearranges on the way, so its barrier and prefactor may depend strongly on the cell's size."]}, {"hop": "the spare oxide ion moves on", "the_spare's_place_moves,_whichever_O_takes_it,_by_Å": 2.42, "saddles_on_the_way": 2, "film's_change": {"furthest_move": "O by 2.42 Å", "move_over_0.5_Å": "7 O, 5 Zn and 1 Ga", "bonds_broken": "2 Ga–O and 11 Zn–O", "bonds_made": "2 Ga–O and 6 Zn–O"}, "saddle": {"its_unstable_mode_moves_most": "O", "moving_O's_metals": "Ga at 1.84 Å (4 O), Ga at 1.86 Å (5 O), Zn at 2.47 Å (5 O)", "atoms_within_3.5_Å_of_the_moving_O_xyz": "O 0.00 0.00 0.00; Ga 1.22 -1.21 0.64; Ga -1.45 0.02 -1.16; Zn -1.44 -1.60 1.21; Zn 1.66 1.69 1.05; O -0.45 -1.52 -2.07; O -2.67 -0.50 0.19; O 0.32 -1.64 2.22; O 2.65 -0.08 0.92; Zn 1.23 -0.46 -2.50; O 0.95 2.76 -0.34; O 0.47 1.40 2.57; O -1.86 1.91 -1.50; O 1.57 -2.72 -0.29; O -0.17 0.62 -3.35; O 2.67 0.99 -1.91; Zn -0.05 -3.25 -1.16; Ga 0.64 -0.25 3.43", "imaginary_wavenumber_cm⁻¹": 100}, "end": {"it_is": "an oxide ion", "its_anions": [{"atom": "O", "its_metals_(and_how_many_O_each_has)": "Ga at 1.91 Å (5 O), Zn at 1.96 Å (4 O), Ga at 1.99 Å (6 O)", "Bader_charge_e": -1.33}]}, "end_over_the_start_eV": {"r²SCAN": 0.48, "HSE06": 0.59, "DD-PBE0": 0.63, "HISS": 0.69, "HSE06, relaxed": 0.6}, "barrier_eV": {"r²SCAN": 0.69, "HSE06": 0.77, "DD-PBE0": 0.81, "HISS": 0.89, "HSE06, relaxed": 0.79}, "barrier's_range_across_methods": {"eV": 0.2, "percent_of_their_mean": 25}, "zero-point_change_eV": -0.03, "rates": {"100 °C": {"prefactor_THz": 2.4, "log10_of_the_rate_per_second": {"r²SCAN": 3.1, "HSE06": 1.9, "DD-PBE0": 1.4, "HISS": 0.4, "HSE06, relaxed": 1.8}, "range_in_decades": 2.7}, "250 °C": {"prefactor_THz": 2.1, "log10_of_the_rate_per_second": {"r²SCAN": 5.7, "HSE06": 4.9, "DD-PBE0": 4.5, "HISS": 3.8, "HSE06, relaxed": 4.7}, "range_in_decades": 1.9}, "400 °C": {"prefactor_THz": 2.0, "log10_of_the_rate_per_second": {"r²SCAN": 7.1, "HSE06": 6.5, "DD-PBE0": 6.2, "HISS": 5.6, "HSE06, relaxed": 6.4}, "range_in_decades": 1.5}}, "notes": ["Much of the cell rearranges on the way, so its barrier and prefactor may depend strongly on the cell's size."]}], "barriers_of_the_other_hops_that_were_found,_in_r²SCAN_at_the_lower_cutoff_eV": [0.87, 0.87, 1.09, 1.39, 1.93], "notes": ["r²SCAN's search also met a minimum 0.17 eV under the start, with the defect 3.6 Å away and 12 of the atoms moved by over 0.5 Å."]}, {"charge": "0", "start": {"it_is": "a peroxide ion", "bonds": ["O–O at 1.487 Å"], "its_anions": [{"atom": "O", "its_metals_(and_how_many_O_each_has)": "Zn at 1.98 Å (4 O), Zn at 2.14 Å (4 O)", "Bader_charge_e": -0.67}, {"atom": "O", "its_metals_(and_how_many_O_each_has)": "Ga at 1.99 Å (5 O), Ga at 2.02 Å (4 O), Zn at 2.30 Å (5 O)", "Bader_charge_e": -0.78}]}, "other_charges'_lowest_forms,_with_electrons_at_the_conduction_edge": {"−1": {"away_Å": 1.5, "over_this_start,_with_that_move_but_no_barrier_eV": {"r²SCAN": -0.95, "HSE06": -1.0, "DD-PBE0": -1.53, "HISS": -1.43, "HSE06, relaxed": -1.01}}, "−2": {"away_Å": 1.6, "over_this_start,_with_that_move_but_no_barrier_eV": {"r²SCAN": -2.24, "HSE06": -2.8, "DD-PBE0": -3.92, "HISS": -3.78, "HSE06, relaxed": -2.82}}}, "search": "36 relaxations at neighbouring places, 21 NEBs and 21 saddles, some of which may be the same", "hops": [{"hop": "the O–O bond passes to another pair of O", "saddles_on_the_way": 2, "film's_change": {"furthest_move": "O by 2.53 Å", "move_over_0.5_Å": "3 O", "bonds_broken": "1 Ga–O and 5 Zn–O", "bonds_made": "2 Ga–O and 4 Zn–O"}, "saddle": {"its_unstable_mode_moves_most": "O", "bonds": ["O–O at 1.882 Å", "O–O at 1.945 Å"], "its_anions": [{"atom": "O", "its_metals_(and_how_many_O_each_has)": "Ga at 1.91 Å (4 O), Zn at 2.05 Å (4 O), Ga at 2.15 Å (6 O)", "Bader_charge_e": -1.04}, {"atom": "O", "its_metals_(and_how_many_O_each_has)": "Ga at 1.84 Å (4 O), Zn at 1.95 Å (5 O), Zn at 2.02 Å (4 O)", "Bader_charge_e": -1.08}, {"atom": "O", "its_metals_(and_how_many_O_each_has)": "Ga at 1.92 Å (6 O), Zn at 2.34 Å (5 O)", "Bader_charge_e": -0.65}], "moving_O's_metals": "Ga at 1.92 Å (6 O), Zn at 2.34 Å (5 O)", "atoms_within_3.5_Å_of_the_moving_O_xyz": "O 0.00 0.00 0.00; O -0.13 -1.83 -0.41; Ga -1.76 -0.45 -0.63; O 0.54 1.86 0.13; Zn 1.45 0.94 1.58; Zn 0.97 -1.15 -2.01; O -0.70 -0.26 -2.51; Ga 1.03 -2.23 1.05; O 2.27 -0.90 1.33; O -2.27 1.35 -1.06; O 2.44 0.26 -1.45; O 0.12 0.67 2.96; O -2.75 -1.05 0.84; Zn 1.73 2.13 -1.48; Ga -1.22 1.52 -2.69; Ga -0.60 3.30 0.29; O -0.02 -2.29 2.57; Ga 3.40 -0.67 -0.12", "imaginary_wavenumber_cm⁻¹": 279}, "end": {"it_is": "a peroxide ion", "bonds": ["O–O at 1.469 Å"], "its_anions": [{"atom": "O", "its_metals_(and_how_many_O_each_has)": "Ga at 1.87 Å (4 O), Zn at 2.11 Å (5 O)", "Bader_charge_e": -0.74}, {"atom": "O", "its_metals_(and_how_many_O_each_has)": "Zn at 1.96 Å (4 O), Ga at 2.15 Å (6 O)", "Bader_charge_e": -0.68}]}, "end_over_the_start_eV": {"r²SCAN": 0.37, "HSE06": 0.43, "DD-PBE0": 0.47, "HISS": 0.53, "HSE06, relaxed": 0.44}, "barrier_eV": {"r²SCAN": 1.0, "HSE06": 1.33, "DD-PBE0": 1.44, "HSE06, relaxed": 1.35}, "barrier's_range_across_methods": {"eV": 0.61, "percent_of_their_mean": 45}, "zero-point_change_eV": -0.03, "rates": {"100 °C": {"prefactor_THz": 2.8, "log10_of_the_rate_per_second": {"r²SCAN": -1.0, "HSE06": -5.6, "DD-PBE0": -7.0, "HISS": -9.2, "HSE06, relaxed": -5.7}, "range_in_decades": 8.2}, "250 °C": {"prefactor_THz": 2.5, "log10_of_the_rate_per_second": {"r²SCAN": 2.8, "HSE06": -0.5, "DD-PBE0": -1.5, "HISS": -3.0, "HSE06, relaxed": -0.6}, "range_in_decades": 5.8}, "400 °C": {"prefactor_THz": 2.3, "log10_of_the_rate_per_second": {"r²SCAN": 4.9, "HSE06": 2.4, "DD-PBE0": 1.6, "HISS": 0.4, "HSE06, relaxed": 2.3}, "range_in_decades": 4.5}}}], "barriers_of_the_other_hops_that_were_found,_in_r²SCAN_at_the_lower_cutoff_eV": [1.03, 1.1, 1.2, 1.31, 1.69, 2.2], "notes": ["In r²SCAN, HSE06, DD-PBE0, HISS and relaxed HSE06, another charge's lowest form lies under the top of every hop that was found, so it may sooner change its charge in a film that has free electrons. Doing so in place may take more."]}], "note_on_the_runs": "A run of rough relaxations has up to four, with the time of all and the steps of the longest.", "run_times": ["rough r²SCAN relaxations of a search, in our DFT code, 42 runs (163 atoms): 180 to 1,539 s each on 4 vCPUs (AMD EPYC, AMD EPYC 9755, Intel Xeon).", "rough r²SCAN bands, with their saddles and descents, in our DFT code, 93 runs (163 atoms): 117 to 5,096 s each on 4 vCPUs (AMD EPYC, AMD EPYC 9755, Intel Xeon).", "r²SCAN saddle search and single point, in our DFT code, 3 runs (163 atoms): 234 to 385 s each on 8 vCPUs (AMD EPYC, Intel Xeon).", "single points in HSE06, DD-PBE0, HISS, with the search for lower states, in our DFT code, 6 runs (163 atoms): 41 to 57 s each on one H100.", "HSE06 saddle search and single point, in our DFT code, 3 runs (163 atoms): 25 to 31 s each on one H100.", "r²SCAN relaxation and single point, in our DFT code, 3 runs (163 atoms): 146 to 320 s each on 8 vCPUs (AMD EPYC, Intel Xeon).", "HSE06 relaxation and single point, in our DFT code, 3 runs (163 atoms): 21 to 27 s each on one H100.", "the whole cell's rough r²SCAN force constants, by finite differences, in our DFT code, 6 runs (163 atoms): 148 to 202 s each on one H100.", "single points in r²SCAN, HSE06, DD-PBE0, HISS, with the search for lower states, in our DFT code, 2 runs (163 atoms): 48 to 49 s each on one H100."]}